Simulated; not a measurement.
{"formula": "Y2Sc3Si4", "space_group": "Pnma", "property": "orbital make-up of the electronic states", "method": {"name": "r²SCAN, with Löwdin's projections of the states", "program": "our DFT code", "known_error": "In our tests on 61 crystals, our DFT code and VASP agreed within 0.05 eV on a centre and 1 point on a share nine times in ten, but another choice of orbitals often changes a share by 10 to 60% of itself, and typically moves a centre by 0.1 eV, or by 0.3 for an early metal's d and 0.7 for a metal's p."}, "notes": ["Our DFT code projects the states on free atoms' orbitals, made orthogonal by Löwdin's method, and our own script averages over energy, so counts and shares are approximate.", "A shell's centre is the mean energy of the middle 80% of its filled states, over all its element's atoms, and its marks are the means around their 10% and 90% points. Its count includes its share of the bonds, so a formally empty shell has one too.", "Energies are from the Fermi level, and states are counted down to −17 eV. A shell may have gaps between its marks, so its centre is a mean and needn't be a level. Weight in a distant band can pull a mark far out, and the centre too.", "Densities of states are of both spins, and are converged to about 5%, except beside narrow peaks and in dips. Those at the Fermi level are averaged over about 0.1 eV, so beside a steep edge they take in its tail.", "The rest of the states lies in shells that aren't named, such as most elements' outer s, or in no orbital, as between the atoms. Most metals' empty p shells aren't projected on, so their neighbours' counts and shares take in part of that weight.", "The d shells of Y and Sc are wide enough to take in part of the neighbours' states, so their weight in the filled states and at the Fermi level can be too high."], "structure": {"cell": {"a": 7.092, "b": 13.987, "c": 7.402}, "sites": [["Y", "8d", 0.0111, 0.0974, 0.176], ["Sc", "4c", 0.3373, 0.25, 0.002], ["Sc", "8d", 0.1698, 0.1257, 0.6765], ["Si", "4c", 0.2138, 0.25, 0.3732], ["Si", "4c", 0.4664, 0.25, 0.6162], ["Si", "8d", 0.1578, 0.5388, 0.4645]], "relaxed_in": "r²SCAN", "starting_structure": "a guess, made by putting other elements into another crystal's structure, and relaxing or resizing it with learned potentials"}, "values": {"filled_shells": {"Y 4d": {"electrons_per_atom": 2.2, "centre_eV": -2.31, "lower_mark_eV": -6.8, "upper_mark_eV": -0.3}, "Sc 3d": {"electrons_per_atom": 1.9, "centre_eV": -1.85, "lower_mark_eV": -5.6, "upper_mark_eV": -0.2}, "Si 3p": {"electrons_per_atom": 3.2, "centre_eV": -2.61, "lower_mark_eV": -5.0, "upper_mark_eV": -1.2}}, "states_at_the_fermi_level_per_eV_per_atom": 0.79, "mean_states_per_eV_per_atom_in_ranges_from_the_fermi_level": {"−1.5 to 0 eV": 0.46, "−0.3 to 0 eV": 0.65, "0 to 0.3 eV": 0.91, "0 to 1.5 eV": 0.61}, "shares_at_the_fermi_level_percent": {"Sc 3d": 52, "Y 4d": 27, "Si 3p": 12, "the rest": 9}, "states_at_the_fermi_level_per_eV_per_atom_of_its_element": {"Y 4d": 0.97, "Sc 3d": 1.23, "Si 3p": 0.22}}, "ground_state": {"method": "r²SCAN", "program": "our DFT code", "energy_above_hull_meV_per_atom": 0, "magnetic_order": "none"}, "notes_on_the_results": {"notes": ["Within 1.5 eV of the Fermi level the density of states, per eV and atom and averaged over about 0.1 eV, is highest (1.08) at the lower end of that range. Within 1.5 eV of the Fermi level it is lowest (0.020) at −0.70 eV."]}, "run_times": {"this_property": ["Our DFT code, r²SCAN single point with density of states (36 atoms, 75 k-points, 450-point k-mesh for the density of states): 3.7 min on 16 vCPUs (Intel Xeon)."]}}